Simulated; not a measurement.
{"material": "R3m MoS₂(0001) on P-4m2 AlGaAs₂(112) [zincblende (110)]", "family": "junctions of semiconductors and insulators", "design": {"substrate": "AlGaAs2", "film": "MoS2 R3m", "fit": 1}, "method": "One abrupt interface between two stoichiometric slabs in vacuum, at 0 K, with the film strained to the substrate. Indices are on the axes of each space group's standard setting. Each crystal was relaxed beforehand in r²SCAN+rVV10 in VASP. The learned potential PET-MAD ranked its faces and endings, and with D3 chose the arrangement, and but for magnetic metals and some other magnets set the film's thinning and inner displacements and each slab's far face, which DFT holds as they are. r²SCAN+rVV10 in our DFT code (PAW, 480 eV, dipole correction) relaxed up to 6 Å on each side of the interface, and the same atoms of each slab alone, for up to three pairs of endings. The values are those of the pair with the highest work of separation less the cost of its two cuts, which is the potential's less what the bare slabs gain in DFT. Band edges are those of the unstrained bulk crystals in HSE06, plus any spin–orbit shift from r²SCAN in VASP, lined up by the atoms' potentials in each slab's middle, and followed to the interface along any field there.", "check_against_measurements": {"summary": "The valence offsets were compared with published measurements on 103 pairs, whatever face was measured, and the conduction offsets on 40, many of them derived from measured gaps. They were 0.91 and 0.93 eV off (root mean square). Half of the valence offsets were within 0.38 eV, but 19 missed by over 1 eV, and the worst by 3.9 eV. Sorted afterwards, those with a face that is said to be made neutral by a partly filled plane, or with a warning of a field, did no better than predicting no change, and those with a gap of over 6 eV were about 1.2 eV off. The work and the dipole are unchecked. About a fifth of the library was added after this comparison: most of its magnets, ordered alloys and semimetals, every crystal of over 24 atoms, and those with Pr, Nd or a noble gas.", "properties": {"valence offset": {"bar": "missed, with a mean error in a change of 0.92 eV, against a bar of 0.35 and 1.76 for predicting no change", "least_change_taken_as_resolved": "0.95 eV"}, "conduction offset": {"bar": "missed, with a mean error in a change of 0.70 eV, against a bar of 0.35 and 1.42 for predicting no change", "least_change_taken_as_resolved": "0.95 eV"}}}, "known_limit": "Our DFT code often warns that a k-mesh, which is shifted off Γ, lacks the crystal's symmetry. For 107 bulk crystals with that warning, the HSE06 gaps were within 0.1 eV of VASP's. Its effect on the slabs is untested.", "warnings": ["AlGaAs₂ is a small ordered cell, which stands for a crystal whose mixed atoms are usually disordered. Its gap and band edges may differ from a random one's by a few tenths of an eV.", "Nothing tests how far the two crystals would react in time, or whether this interface could be grown. Other faces, endings or oxygen contents can give very different values."], "substrate": {"formula": "AlGaAs2", "space_group": "P-4m2", "lattice_lengths_A": [3.996, 3.996, 5.672], "face": "(112)", "cells_in_the_ending": 1, "outer_planes_before_relaxing": "AlGaAs₂, AlGaAs₂ at 2.0 Å", "on_the_relaxed_bare_face": "each element's outermost atom lies at a depth of 0.0 Å for As, 0.7 Å for Ga and 0.7 Å for Al", "hse06_gap_eV": 1.75, "r2scan_rvv10_gap_without_spin_orbit_coupling_eV": 1.46, "spin_orbit_coupling_included": true, "bare_ionisation_energy_eV": 5.47, "bare_electron_affinity_eV": 3.72}, "film": {"formula": "MoS2", "space_group": "R3m", "lattice_lengths_A": [3.178, 3.178, 18.608], "face": "(0001)", "cells_in_the_ending": 1, "outer_planes_before_relaxing": "S, Mo at 1.6 Å", "on_the_relaxed_bare_face": "each element's outermost atom lies at a depth of 0.0 Å for S and 1.5 Å for Mo", "note": "The lattice lengths are the unstrained crystal's, and the bare levels the strained film's.", "hse06_gap_eV": 1.41, "r2scan_rvv10_gap_without_spin_orbit_coupling_eV": 1.02, "spin_orbit_coupling_included": true, "bare_ionisation_energy_eV": 5.82, "bare_electron_affinity_eV": 4.41}, "fit": "10 cells of MoS₂(0001) on 2 of AlGaAs₂(112), with [10-10] along [1-10], in 90.5 Å² and 208 atoms; the film is strained by +2.7% and +0.8% in the plane and −0.6% along its normal", "values": {"valence_offset_eV": -0.22, "conduction_offset_eV": -0.56, "work_of_separation_J_per_m2": 0.25, "shortest_distance_across_A": 3.41, "interface_dipole_eV": 0.13, "alignment": "staggered (type II), with the lower conduction edge in MoS₂ and the higher valence edge in AlGaAs₂"}, "standard_errors": {}, "definitions": {"valence_offset_eV": "The film's valence edge less the substrate's.", "conduction_offset_eV": "The film's conduction edge less the substrate's.", "work_of_separation_J_per_m2": "The energy to part the interface into two relaxed slabs, with the film still strained.", "shortest_distance_across_A": "The shortest distance between an atom of the substrate and one of the film.", "interface_dipole_eV": "How far joining raises the film's levels against the substrate's, from where a common vacuum level puts them."}, "search": ["the learned potential PET-MAD, with D3's dispersion, relaxed 32 placings, and has a work of separation of 0.24 J/m² for this one", "AlGaAs₂ ends, before relaxing and in one cell of its face, in AlGaAs₂, AlGaAs₂ at 2.0 Å", "MoS₂ ends, before relaxing and in one cell of its face, in S, Mo at 1.6 Å", "AlGaAs₂'s indices are on its ordered cell's axes, and its (112) is the (110) face of its parent zincblende"], "other_endings": [], "bonding": "shortest distance across 3.41 Å (S–As, the film's atom first); contacts within 1.17 times their covalent radii and 0.7 Å of both atoms' shortest: none", "structure": {"cell_A": [[5.651, 0.0, 0.0], [0.0, 16.013, 0.0], [0.0, 0.0, 60.48]], "symbols": "As Ga Al As As Ga Al As As Ga Al As As Ga Al As As Ga Al As As Ga Al As As Ga Al As As Ga Al As As Ga Al As As Ga Al As As Ga Al As As Ga Al As As Ga Al As As Ga Al As As Ga Al As As Ga Al As As Ga Al As As Ga Al As As Ga Al As As Ga Al As As Ga Al As As Ga Al As S Mo S S Mo S S Mo S S Mo S S Mo S S Mo S S Mo S S Mo S S Mo S S Mo S S Mo S S Mo S S Mo S S Mo S S Mo S S Mo S S Mo S S Mo S S Mo S S Mo S S Mo S S Mo S S Mo S S Mo S S Mo S S Mo S S Mo S S Mo S S Mo S S Mo S S Mo S S Mo S S Mo S S Mo S S Mo S S Mo S S Mo S S Mo S S Mo S S Mo S", "substrate_atoms": 88, "positions_from_the_learned_potential_A": [[4.04, 1.96, 7.71], [5.23, 3.95, 8.4], [5.23, 7.97, 8.39], [4.07, 5.96, 7.72], [1.42, 7.96, 9.96], [2.84, 1.95, 9.87], [2.84, 5.96, 9.85], [1.42, 3.96, 9.97], [4.21, 5.95, 11.92], [5.63, 7.95, 11.97], [5.64, 3.96, 11.97], [4.22, 1.96, 11.94], [1.41, 3.95, 13.95], [2.83, 5.95, 13.95], [2.83, 1.95, 13.95], [1.41, 7.96, 13.95], [4.24, 1.96, 15.95], [0.0, 3.96, 15.95], [0.0, 7.96, 15.95], [4.24, 5.96, 15.95], [1.41, 7.97, 17.95], [2.83, 1.96, 17.95], [2.83, 5.97, 17.95], [1.41, 3.97, 17.95], [4.24, 5.97, 19.95], [0.0, 7.98, 19.95], [0.0, 3.97, 19.95], [4.24, 1.97, 19.95], [1.41, 3.98, 21.95], [2.83, 5.98, 21.95], [2.83, 1.98, 21.95], [1.41, 7.99, 21.96], [4.22, 1.97, 23.96], [5.63, 3.98, 23.94], [5.64, 7.97, 23.94], [4.21, 5.98, 23.98], [1.43, 7.97, 25.93], [2.85, 1.97, 26.03], [2.84, 5.96, 26.04], [1.42, 3.97, 25.95], [4.07, 5.97, 28.15], [5.25, 15.99, 27.52], [5.25, 3.96, 27.54], [4.04, 1.96, 28.19], [4.04, 9.97, 7.71], [5.23, 11.96, 8.4], [5.23, 15.98, 8.39], [4.07, 13.96, 7.72], [1.42, 15.96, 9.96], [2.84, 9.96, 9.87], [2.84, 13.97, 9.85], [1.42, 11.97, 9.97], [4.21, 13.96, 11.92], [5.63, 15.96, 11.97], [5.64, 11.97, 11.97], [4.22, 9.97, 11.94], [1.41, 11.96, 13.95], [2.83, 13.96, 13.95], [2.83, 9.96, 13.95], [1.41, 15.96, 13.95], [4.24, 9.96, 15.95], [0.0, 11.97, 15.95], [0.0, 15.97, 15.95], [4.24, 13.97, 15.95], [1.41, 15.97, 17.95], [2.83, 9.97, 17.95], [2.83, 13.97, 17.95], [1.41, 11.98, 17.95], [4.24, 13.98, 19.95], [5.65, 15.98, 19.95], [0.0, 11.98, 19.95], [4.24, 9.98, 19.95], [1.41, 11.99, 21.95], [2.83, 13.99, 21.95], [2.83, 9.99, 21.95], [1.41, 15.99, 21.96], [4.22, 9.97, 23.96], [5.64, 11.98, 23.94], [5.64, 15.98, 23.94], [4.21, 13.99, 23.98], [1.43, 15.97, 25.93], [2.85, 9.98, 26.03], [2.84, 13.96, 26.04], [1.42, 11.97, 25.96], [4.07, 13.98, 28.16], [5.26, 7.98, 27.52], [5.26, 11.97, 27.55], [4.06, 9.96, 28.18], [5.35, 8.27, 52.77], [3.47, 8.27, 51.23], [5.35, 8.28, 49.69], [0.65, 6.67, 46.66], [4.42, 6.67, 45.12], [0.65, 6.67, 43.58], [4.41, 6.67, 40.49], [5.36, 8.27, 38.95], [4.41, 6.67, 37.41], [5.35, 8.28, 34.38], [3.47, 8.28, 32.83], [5.35, 8.27, 31.3], [5.35, 11.48, 52.77], [3.47, 11.48, 51.23], [5.35, 11.48, 49.69], [0.65, 9.87, 46.66], [4.42, 9.87, 45.12], [0.65, 9.88, 43.58], [4.41, 9.87, 40.49], [5.36, 11.48, 38.95], [4.41, 9.88, 37.41], [5.35, 11.48, 34.38], [3.47, 11.48, 32.83], [5.36, 11.49, 31.3], [2.52, 9.88, 52.77], [0.64, 9.88, 51.23], [2.52, 9.88, 49.69], [3.47, 8.27, 46.66], [1.59, 8.27, 45.12], [3.47, 8.27, 43.58], [1.59, 8.27, 40.49], [2.53, 9.87, 38.95], [1.59, 8.27, 37.41], [2.52, 9.88, 34.38], [0.64, 9.88, 32.84], [2.51, 9.88, 31.3], [5.35, 14.68, 52.77], [3.47, 14.68, 51.23], [5.35, 14.68, 49.69], [0.65, 13.08, 46.66], [4.42, 13.08, 45.12], [0.65, 13.08, 43.58], [4.41, 13.08, 40.49], [5.36, 14.68, 38.95], [4.41, 13.08, 37.41], [5.36, 14.68, 34.39], [3.47, 14.68, 32.84], [5.37, 14.69, 31.32], [2.52, 13.08, 52.77], [0.64, 13.08, 51.23], [2.52, 13.08, 49.69], [3.47, 11.48, 46.66], [1.59, 11.48, 45.12], [3.47, 11.48, 43.58], [1.59, 11.48, 40.49], [2.53, 13.08, 38.95], [1.59, 11.48, 37.41], [2.53, 13.08, 34.38], [0.65, 13.08, 32.85], [2.52, 13.08, 31.3], [5.35, 1.87, 52.77], [3.47, 1.87, 51.23], [5.35, 1.87, 49.69], [0.65, 0.27, 46.66], [4.42, 0.27, 45.12], [0.65, 0.27, 43.58], [4.41, 0.27, 40.49], [5.36, 1.87, 38.95], [4.41, 0.27, 37.41], [5.36, 1.87, 34.39], [3.48, 1.87, 32.84], [5.37, 1.87, 31.32], [2.52, 0.27, 52.77], [0.64, 0.27, 51.23], [2.52, 0.27, 49.69], [3.47, 14.68, 46.66], [1.59, 14.68, 45.12], [3.47, 14.68, 43.58], [1.59, 14.68, 40.49], [2.53, 0.27, 38.95], [1.59, 14.68, 37.41], [2.54, 0.27, 34.39], [0.66, 0.27, 32.86], [2.53, 0.27, 31.3], [5.35, 5.07, 52.77], [3.47, 5.07, 51.23], [5.35, 5.07, 49.69], [0.65, 3.47, 46.66], [4.42, 3.47, 45.12], [0.65, 3.47, 43.58], [4.41, 3.47, 40.49], [5.36, 5.07, 38.95], [4.41, 3.47, 37.41], [5.35, 5.08, 34.39], [3.47, 5.07, 32.84], [5.37, 5.06, 31.31], [2.52, 3.47, 52.77], [0.64, 3.47, 51.23], [2.52, 3.47, 49.69], [3.47, 1.87, 46.66], [1.59, 1.87, 45.12], [3.47, 1.87, 43.58], [1.59, 1.87, 40.49], [2.53, 3.47, 38.95], [1.59, 1.87, 37.41], [2.54, 3.48, 34.39], [0.66, 3.47, 32.85], [2.53, 3.47, 31.3], [2.52, 6.67, 52.77], [0.64, 6.67, 51.23], [2.52, 6.68, 49.69], [3.47, 5.07, 46.66], [1.59, 5.07, 45.12], [3.47, 5.07, 43.58], [1.59, 5.07, 40.49], [2.53, 6.67, 38.95], [1.59, 5.07, 37.41], [2.53, 6.68, 34.38], [0.65, 6.67, 32.84], [2.52, 6.67, 31.3]], "relaxed_positions_A": [[4.04, 1.96, 7.71], [5.23, 3.95, 8.4], [5.23, 7.97, 8.39], [4.07, 5.96, 7.72], [1.42, 7.96, 9.96], [2.84, 1.95, 9.87], [2.84, 5.96, 9.85], [1.42, 3.96, 9.97], [4.21, 5.95, 11.92], [5.63, 7.95, 11.97], [5.64, 3.96, 11.97], [4.22, 1.96, 11.94], [1.41, 3.95, 13.95], [2.83, 5.95, 13.95], [2.83, 1.95, 13.95], [1.41, 7.96, 13.95], [4.24, 1.96, 15.95], [0.0, 3.96, 15.95], [0.0, 7.96, 15.95], [4.24, 5.96, 15.95], [1.41, 7.97, 17.95], [2.83, 1.96, 17.95], [2.83, 5.97, 17.95], [1.41, 3.97, 17.95], [4.24, 5.97, 19.95], [0.0, 7.98, 19.95], [0.0, 3.97, 19.95], [4.24, 1.97, 19.95], [1.41, 3.98, 21.95], [2.83, 5.98, 21.95], [2.83, 1.98, 21.95], [1.41, 7.99, 21.96], [4.22, 1.97, 23.97], [5.64, 3.98, 23.94], [5.64, 7.98, 23.94], [4.21, 5.98, 23.98], [1.43, 7.97, 25.94], [2.85, 1.97, 26.02], [2.84, 5.97, 26.04], [1.42, 3.97, 25.95], [4.08, 5.97, 28.16], [5.25, 15.99, 27.52], [5.25, 3.96, 27.53], [4.04, 1.96, 28.18], [4.04, 9.97, 7.71], [5.23, 11.96, 8.4], [5.23, 15.98, 8.39], [4.07, 13.96, 7.72], [1.42, 15.96, 9.96], [2.84, 9.96, 9.87], [2.84, 13.97, 9.85], [1.42, 11.97, 9.97], [4.21, 13.96, 11.92], [5.63, 15.96, 11.97], [5.64, 11.97, 11.97], [4.22, 9.97, 11.94], [1.41, 11.96, 13.95], [2.83, 13.96, 13.95], [2.83, 9.96, 13.95], [1.41, 15.96, 13.95], [4.24, 9.96, 15.95], [0.0, 11.97, 15.95], [0.0, 15.97, 15.95], [4.24, 13.97, 15.95], [1.41, 15.97, 17.95], [2.83, 9.97, 17.95], [2.83, 13.97, 17.95], [1.41, 11.98, 17.95], [4.24, 13.98, 19.95], [5.65, 15.98, 19.95], [0.0, 11.98, 19.95], [4.24, 9.98, 19.95], [1.41, 11.99, 21.95], [2.83, 13.99, 21.95], [2.83, 9.99, 21.95], [1.41, 15.99, 21.96], [4.22, 9.98, 23.97], [5.64, 11.98, 23.94], [5.64, 15.98, 23.94], [4.21, 13.99, 23.98], [1.43, 15.98, 25.94], [2.85, 9.98, 26.03], [2.85, 13.97, 26.04], [1.42, 11.98, 25.95], [4.07, 13.98, 28.17], [5.26, 7.98, 27.53], [5.26, 11.97, 27.54], [4.06, 9.97, 28.17], [5.32, 8.27, 52.8], [3.44, 8.27, 51.26], [5.32, 8.28, 49.72], [0.62, 6.67, 46.69], [4.39, 6.67, 45.15], [0.62, 6.67, 43.6], [4.39, 6.67, 40.52], [5.33, 8.27, 38.98], [4.39, 6.67, 37.44], [5.35, 8.28, 34.38], [3.47, 8.28, 32.83], [5.35, 8.27, 31.3], [5.32, 11.48, 52.8], [3.44, 11.48, 51.26], [5.32, 11.48, 49.72], [0.62, 9.87, 46.69], [4.39, 9.88, 45.15], [0.62, 9.88, 43.6], [4.39, 9.87, 40.52], [5.33, 11.48, 38.98], [4.39, 9.88, 37.44], [5.35, 11.48, 34.38], [3.47, 11.48, 32.84], [5.36, 11.49, 31.3], [2.5, 9.88, 52.8], [0.62, 9.88, 51.26], [2.5, 9.88, 49.72], [3.44, 8.27, 46.69], [1.56, 8.27, 45.15], [3.44, 8.28, 43.6], [1.56, 8.27, 40.52], [2.51, 9.88, 38.98], [1.56, 8.28, 37.44], [2.52, 9.88, 34.38], [0.64, 9.88, 32.84], [2.51, 9.88, 31.31], [5.32, 14.68, 52.8], [3.44, 14.68, 51.26], [5.32, 14.68, 49.72], [0.62, 13.08, 46.69], [4.39, 13.08, 45.15], [0.62, 13.08, 43.6], [4.39, 13.08, 40.52], [5.33, 14.68, 38.98], [4.39, 13.08, 37.44], [5.36, 14.68, 34.39], [3.48, 14.68, 32.84], [5.37, 14.69, 31.32], [2.5, 13.08, 52.8], [0.62, 13.08, 51.26], [2.5, 13.08, 49.72], [3.44, 11.48, 46.69], [1.56, 11.48, 45.15], [3.44, 11.48, 43.6], [1.56, 11.48, 40.52], [2.51, 13.08, 38.98], [1.56, 11.48, 37.44], [2.53, 13.08, 34.38], [0.65, 13.08, 32.85], [2.52, 13.08, 31.3], [5.32, 1.87, 52.8], [3.44, 1.87, 51.26], [5.32, 1.87, 49.72], [0.62, 0.27, 46.69], [4.39, 0.27, 45.15], [0.62, 0.27, 43.6], [4.39, 0.27, 40.52], [5.33, 1.87, 38.98], [4.39, 0.27, 37.44], [5.36, 1.87, 34.39], [3.49, 1.87, 32.84], [5.37, 1.87, 31.32], [2.5, 0.27, 52.8], [0.62, 0.27, 51.26], [2.5, 0.27, 49.72], [3.44, 14.68, 46.69], [1.56, 14.68, 45.15], [3.44, 14.68, 43.6], [1.56, 14.68, 40.52], [2.51, 0.27, 38.98], [1.56, 14.68, 37.44], [2.54, 0.27, 34.38], [0.66, 0.27, 32.86], [2.53, 0.27, 31.31], [5.32, 5.07, 52.8], [3.44, 5.07, 51.26], [5.32, 5.07, 49.72], [0.62, 3.47, 46.69], [4.39, 3.47, 45.15], [0.62, 3.47, 43.6], [4.39, 3.47, 40.52], [5.33, 5.07, 38.98], [4.39, 3.47, 37.44], [5.35, 5.08, 34.38], [3.48, 5.07, 32.84], [5.36, 5.06, 31.32], [2.5, 3.47, 52.8], [0.62, 3.47, 51.26], [2.5, 3.47, 49.72], [3.44, 1.87, 46.69], [1.56, 1.87, 45.15], [3.44, 1.87, 43.6], [1.56, 1.87, 40.52], [2.51, 3.47, 38.98], [1.56, 1.87, 37.44], [2.54, 3.47, 34.38], [0.66, 3.47, 32.86], [2.53, 3.47, 31.3], [2.5, 6.67, 52.8], [0.62, 6.67, 51.26], [2.5, 6.68, 49.72], [3.44, 5.07, 46.69], [1.56, 5.07, 45.15], [3.44, 5.07, 43.6], [1.56, 5.07, 40.52], [2.51, 6.67, 38.98], [1.56, 5.07, 37.44], [2.53, 6.68, 34.38], [0.65, 6.67, 32.85], [2.52, 6.67, 31.3]], "largest_force_eV_per_A": 0.031}, "run_times": ["structure search with the learned potential PET-MAD and D3 (208 atoms): 517 s on 16 vCPUs (AMD EPYC).", "r²SCAN+rVV10 potentials and edges of a bulk crystal in our DFT code, 2 runs (3 to 4 atoms): 7 to 9 s each on 16 vCPUs (AMD EPYC, Intel Xeon).", "HSE06 band edges of a bulk crystal in our DFT code, 2 runs (3 to 4 atoms): 9 to 17 s each on 16 vCPUs (AMD EPYC).", "r²SCAN+rVV10 relaxation of a slab in our DFT code, 3 runs (88 to 208 atoms): 128 to 655 s each on 16 vCPUs (AMD EPYC).", "r²SCAN+rVV10 single point of a slab in our DFT code, 3 runs (88 to 208 atoms): 64 to 660 s each on 16 vCPUs (AMD EPYC, Intel Xeon)."]}